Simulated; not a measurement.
{"property": "wetting of a surface by a metal: the energies of its first pseudomorphic layers", "metal": "Pd", "substrate": "bare ZrN(100)", "series": ["Whole layers on bare ZrN(100), by the metal", "Whole layers of Pd, by the substrate"], "slab": "The slab was cut from the bulk crystal, with 8 atomic layers. The lowest 2 are held at the bulk's places. Its cell has 16 atoms. ", "method": "Plane-wave PAW DFT, with a dipole correction, a 15×15 k-mesh and 0.15 eV of Gaussian smearing, from which the energies are extrapolated to none. r²SCAN+rVV10 (cutoff 510 eV) chose the structures. PBEsol (510 eV), rev-vdW-DF2 (510 eV) and RPBE (510 eV) relaxed those again wherever they give a value, with no wider search. All are on r²SCAN+rVV10's lattice. In the DFT code each final energy had a search for lower electronic states with collinear spins, which doesn't try every magnetic order. There is no spin–orbit, zero-point or thermal term, and no vibrations were calculated. The free atom is in each method's lowest state, which needn't be the real atom's.", "search": "Each layer has one atom in the face's smallest cell. It was relaxed from several symmetric places on each of the lowest stacks so far. Each method then relaxed the best again from a shifted start with no symmetry, while the other places may be saddles. The face's smallest cell allows nothing with a longer period, such as a slightly denser or looser layer, a dislocation, a ripple, or an alloy or antiferromagnetic order within a layer, any of which could lie lower. The clean face is unreconstructed too, which favours wetting where the real one reconstructs.", "definitions": "A layer's energy is the best stack's with it less the best without it, for each atom, over the unstrained bulk metal. If the first is negative, a whole layer is lower than large islands on this bare surface, so the metal wets it in equilibrium. If it's positive, this pseudomorphic layer alone doesn't wet.", "known_errors": "This method missed our own mark against measurements. In r²SCAN+rVV10 the first layer's sign gave the observed growth in 29 of 35 pairs, and wrongly said 'wets' in 1 and 'does not wet' in 5, while guessing that metals alone are wetted gets 29. Most of the latter misses are cobalt's. Real growth needn't be in equilibrium, and no nitride or carbide was among those pairs. On twelve of their own faces, metals' layers, which should be zero, were within 0.04 eV of it (about 1% of their cohesive energies). The smallest cell can hold a layer that isn't stable. ", "doubts": ["Bulk Pd is magnetic in r²SCAN+rVV10 and RPBE, which the real metal isn't."], "layers'_energies_over_the_bulk_metal_eV": {"layer 1": {"r²SCAN+rVV10": 0.54, "PBEsol": 0.59, "rev-vdW-DF2": 0.44, "RPBE": 0.37}, "layer 2": {"r²SCAN+rVV10": -0.09, "PBEsol": -0.05, "rev-vdW-DF2": -0.08, "RPBE": -0.13}, "layer 3": {"r²SCAN+rVV10": 0.01, "PBEsol": -0.02, "rev-vdW-DF2": 0.02, "RPBE": 0.06}}, "agreement_on_the_sign": {"layer 1": "all 4 methods agree", "layer 2": "all 4 methods agree", "layer 3": "too close to tell, as a value is within 0.04 eV of zero"}, "first_layer's_change_of_the_surface_energy_J_per_m2": {"r²SCAN+rVV10": 0.82, "PBEsol": 0.9, "rev-vdW-DF2": 0.67, "RPBE": 0.57}, "first_layer's_binding_against_free_atoms_eV": {"r²SCAN+rVV10": 3.9, "PBEsol": 3.86, "rev-vdW-DF2": 3.58, "RPBE": 2.72}, "free_atom's_unpaired_electrons": {"r²SCAN+rVV10": 0.0, "PBEsol": 0.0, "rev-vdW-DF2": 0.0, "RPBE": 0.0}, "bulk_metal_cohesive_energy_eV": {"r²SCAN+rVV10": 4.44, "PBEsol": 4.44, "rev-vdW-DF2": 4.02, "RPBE": 3.09}, "in_r²SCAN+rVV10": {"surface_cell_ang": [[2.693, -1.795], [1.795, 2.693]], "bulk_metal": "fcc, with a = 3.890 Å", "principal_strains_of_the_layers_percent": {"against its own fcc (100)": [17.7, 17.7], "against bcc (100) at the same volume per atom": [4.8, 4.8]}, "clean_slab": {"work_function_eV": 2.23}, "with 1 layer": {"neighbours_beneath_from_the_first_layer_up": ["1 N at 2.12 Å, and straight above N at a depth of 2.12 Å"], "top_layer's_other_places_over_this_one_eV": {"1 Zr at 2.71 Å, 1 Zr at 2.72 Å and 2 N at 3.00 Å": 0.23, "1 Zr at 2.43 Å, and straight above Zr at a depth of 2.43 Å": 0.27}, "bader_charges_from_the_first_layer_up_e": [-0.35], "Hirshfeld_moments_from_the_first_layer_up_muB": [0.0], "top_layer's_d_band_centre_within_-10_to_8_eV_of_the_Fermi_level_eV": -2.32, "work_function_eV": 4.79, "atoms_ang": ["Zr 0.000 0.000 2.000", "N 2.244 0.449 2.000", "N 0.000 0.000 4.289", "Zr 2.244 0.449 4.289", "Zr 0.000 0.000 6.593", "N 2.244 0.449 6.577", "N 0.000 0.000 8.873", "Zr 2.244 0.449 8.866", "Zr 0.000 0.000 11.160", "N 2.244 0.449 11.168", "N 0.000 0.000 13.421", "Zr 2.244 0.449 13.461", "Zr 0.000 0.000 15.697", "N 2.244 0.449 15.845", "Zr 2.244 0.449 18.122", "N 0.000 0.000 17.911", "Pd 0.000 0.000 20.029"]}, "with 2 layers": {"neighbours_beneath_from_the_first_layer_up": ["1 N at 2.10 Å, and straight above N at a depth of 2.10 Å", "4 Pd at 2.73 Å, and straight above Zr at a depth of 3.28 Å"], "bader_charges_from_the_first_layer_up_e": [-0.29, -0.14], "Hirshfeld_moments_from_the_first_layer_up_muB": [0.0, 0.0], "top_layer's_d_band_centre_within_-10_to_8_eV_of_the_Fermi_level_eV": -1.24, "work_function_eV": 5.06, "atoms_ang": ["Zr 0.000 0.000 2.000", "N 2.244 0.449 2.000", "N 0.000 0.000 4.289", "Zr 2.244 0.449 4.289", "Zr 0.000 0.000 6.589", "N 2.244 0.449 6.582", "N 0.000 0.000 8.877", "Zr 2.244 0.449 8.869", "Zr 0.000 0.000 11.176", "N 2.244 0.449 11.154", "N 0.000 0.000 13.454", "Zr 2.244 0.449 13.442", "Zr 0.000 0.000 15.728", "N 2.244 0.449 15.826", "Zr 2.244 0.449 18.207", "N 0.000 0.000 17.889", "Pd 0.000 0.000 19.991", "Pd 2.244 0.449 21.487"]}, "with 3 layers": {"neighbours_beneath_from_the_first_layer_up": ["1 N at 2.09 Å, and straight above N at a depth of 2.09 Å", "4 Pd at 2.74 Å, and straight above Zr at a depth of 3.36 Å", "4 Pd at 2.63 Å and 1 Pd at 2.80 Å, and straight above Pd at a depth of 2.80 Å"], "bader_charges_from_the_first_layer_up_e": [-0.25, -0.09, -0.04], "Hirshfeld_moments_from_the_first_layer_up_muB": [0.02, 0.25, 0.26], "top_layer's_d_band_centre_within_-10_to_8_eV_of_the_Fermi_level_eV": -1.81, "work_function_eV": 4.47, "atoms_ang": ["Zr 0.000 0.000 2.000", "N 2.244 0.449 2.000", "N 0.000 0.000 4.289", "Zr 2.244 0.449 4.289", "Zr 0.000 0.000 6.594", "N 2.244 0.449 6.578", "N 0.000 0.000 8.875", "Zr 2.244 0.449 8.866", "Zr 0.000 0.000 11.164", "N 2.244 0.449 11.163", "N 0.000 0.000 13.429", "Zr 2.244 0.449 13.454", "Zr 0.000 0.000 15.703", "N 2.244 0.449 15.837", "Zr 2.244 0.449 18.138", "N 0.000 0.000 17.893", "Pd 0.000 0.000 19.984", "Pd 2.244 0.448 21.495", "Pd 4.488 0.897 22.782"]}}, "run_times": ["r²SCAN+rVV10 relaxation of a clean slab (16 atoms): 335 s on 16 vCPUs (Intel Xeon).", "r²SCAN+rVV10 relaxation of whole layers, with the search for lower states, in the DFT code, 8 runs (17 to 19 atoms): 129 to 1,402 s each on 16 vCPUs (AMD EPYC, Intel Xeon).", "r²SCAN+rVV10 relaxation of whole layers from a shifted start, with no symmetry, in the DFT code, 7 runs (17 to 19 atoms): 103 to 374 s each on 16 vCPUs (AMD EPYC, Intel Xeon).", "PBEsol relaxation of a clean slab (16 atoms): 60 s on 16 vCPUs (Intel Xeon).", "PBEsol relaxation of whole layers, with the search for lower states, in the DFT code, 3 runs (17 to 19 atoms): 58 to 674 s each on 16 vCPUs (AMD EPYC, Intel Xeon).", "PBEsol relaxation of whole layers from a shifted start, with no symmetry, in the DFT code, 3 runs (17 to 19 atoms): 53 to 200 s each on 16 vCPUs (AMD EPYC, Intel Xeon).", "rev-vdW-DF2 relaxation of a clean slab (16 atoms): 21 s on 16 vCPUs (AMD EPYC).", "rev-vdW-DF2 relaxation of whole layers, with the search for lower states, in the DFT code, 3 runs (17 to 19 atoms): 66 to 240 s each on 16 vCPUs (AMD EPYC).", "rev-vdW-DF2 relaxation of whole layers from a shifted start, with no symmetry, in the DFT code, 3 runs (17 to 19 atoms): 113 to 257 s each on 16 vCPUs (Intel Xeon).", "RPBE relaxation of a clean slab (16 atoms): 52 s on 16 vCPUs (Intel Xeon).", "RPBE relaxation of whole layers, with the search for lower states, in the DFT code, 3 runs (17 to 19 atoms): 67 to 605 s each on 16 vCPUs (AMD EPYC, Intel Xeon).", "RPBE relaxation of whole layers from a shifted start, with no symmetry, in the DFT code, 3 runs (17 to 19 atoms): 67 to 88 s each on 16 vCPUs (AMD EPYC, Intel Xeon).", "r²SCAN+rVV10 single point of a clean slab, with the search for lower states, in the DFT code (16 atoms): 161 s on 16 vCPUs (AMD EPYC).", "r²SCAN+rVV10 states of a free atom in the DFT code (1 atoms): 108 s on 8 vCPUs (AMD EPYC).", "r²SCAN+rVV10 relaxation of a bulk metal in the DFT code (1 atoms): 13 s on 8 vCPUs (AMD EPYC).", "PBEsol single point of a clean slab, with the search for lower states, in the DFT code (16 atoms): 219 s on 16 vCPUs (Intel Xeon).", "PBEsol states of a free atom in the DFT code (1 atoms): 21 s on 8 vCPUs (AMD EPYC).", "PBEsol relaxation of a bulk metal in the DFT code (1 atoms): 9 s on 8 vCPUs (AMD EPYC).", "rev-vdW-DF2 single point of a clean slab, with the search for lower states, in the DFT code (16 atoms): 340 s on 16 vCPUs (Intel Xeon).", "rev-vdW-DF2 states of a free atom in the DFT code (1 atoms): 38 s on 8 vCPUs (AMD EPYC).", "rev-vdW-DF2 relaxation of a bulk metal in the DFT code (1 atoms): 10 s on 8 vCPUs (AMD EPYC).", "RPBE single point of a clean slab, with the search for lower states, in the DFT code (16 atoms): 247 s on 16 vCPUs (Intel Xeon).", "RPBE states of a free atom in the DFT code (1 atoms): 17 s on 8 vCPUs (AMD EPYC).", "RPBE relaxation of a bulk metal in the DFT code (1 atoms): 14 s on 8 vCPUs (AMD EPYC)."]}